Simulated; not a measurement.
{"what": "One F atom of 5 eV hits bare Ru(0001), along the normal, as an ion from a plasma would", "aimed_at": "a point 0.1 Å from the highest Ru atom", "series": "Other records change one of the energy, the projectile, the angle, the aim and the surface.", "method": "Born–Oppenheimer dynamics on r²SCAN forces from plane-wave PAW DFT in VASP, at a cutoff of 400 eV, with the PAW files Ru_sv_GW and F_GW_new, the Γ point, Gaussian smearing of 0.2 eV and no dipole correction. Our script moved the atoms by velocity Verlet, with a varying time step. The slab was relaxed in r²SCAN, to forces of 0.02 eV/Å, and starts at rest, with no thermal or zero-point motion. The F arrives as a neutral atom with 5 eV far from the surface, and stands for an ion that has been neutralised on its way in. It starts 1.0 Å beyond a bond's length, without spin, which the metal would soon quench, and at the speed that gives the total energy of the spin-polarised atom far away. The atoms at the slab's back are on weak springs, with friction and a mass of at least 16 daltons, so that they take up the shock as a deep solid would. Atoms over 5.3 Å to the side of the first contact have a weaker friction, which takes up what would have spread sideways, unless the projectile has touched them or they're off their sites. Spin-polarised states are tried as atoms come loose, but only for H and for those with two or more unpaired electrons when free, and not always for fast ones, which can be taken out from 1 Å beyond a bond's length. If a trial's state is lower, and the atom or group that gains the moment is loose, that gets the difference back as motion, having been pulled back by too high a state. Otherwise the difference is lost. Whatever comes clear of the slab is taken out of the cell, and its energy is corrected for the rest of its way by calculating it and the slab apart. The run ends 60 fs after the last atom had 1 eV or was on its way out, or at a limit of time or steps. It goes on for up to 510 fs after the hardest collision while a halogen, or a projectile heavier than He, is driven in and most of the energy is potential, since it may then rebound. If a bond has changed, an atom other than H is over 2 Å from its place, or the slab has gained or lost an atom, it's then relaxed with its back held, which is a sudden quench.", "surface": "The slab was cut from the bulk crystal, with 5 atomic layers. The lowest 2 are held at the bulk's places. For this impact it was repeated sideways, to 2.33 times the area. The cell is Ru₁₄₀, over 176 Å², and 8.4 Å thick. Here only 28 atoms count as its back, and the rest are free.", "known_errors": "This is one trajectory, and no yield or mean. The first collision changes smoothly with the aim and the energy, but what leaves and what damage stays can change wholly with a shift of a few tenths of an Å, as a real surface's vibrations would bring. The surface is undamaged, where one under a plasma is soon disordered. The electrons stay in their ground state, so an ion's neutralisation energy and any heating of the electrons are left out. The usual cells' sizes and frictions were tested with the learned potential NEP89 and a ZBL repulsion, on 780 impacts of Ar at 25 to 75 eV on 13 surfaces, against cells of about 800 to 1,500 atoms, which for the amorphous ones were wider but no deeper. The projectile's fate was the same in 97%, and the energy that it kept differed by a mean 0.4% of the impact's. Where either cell lost an atom off its top, both lost as many in about 70%. The counts of broken bonds differed by 28% of their mean. This sort of impact hasn't been checked against measurements.", "doubts": ["Some of these results are doubtful; see the notes after them."], "depths": "Depths count down from the host's top, which is the highest atom of its own elements in the slab at rest, outside any loose molecule, and are negative above that. Bonds are judged by distance.", "first_atoms_near_the_line_of_flight_in_r²SCAN": [{"atom": "Ru", "depth_Å": 0.0, "off_the_line_by_Å": 0.1, "bonded_to": "9 Ru", "its_shortest_bond_Å": 2.57, "Bader_charge_e": -0.06}, {"atom": "Ru", "depth_Å": 2.05, "off_the_line_by_Å": 1.48, "bonded_to": "12 Ru", "its_shortest_bond_Å": 2.57, "Bader_charge_e": 0.07}, {"atom": "Ru", "depth_Å": 2.05, "off_the_line_by_Å": 1.54, "bonded_to": "12 Ru", "its_shortest_bond_Å": 2.57, "Bader_charge_e": 0.07}, {"atom": "Ru", "depth_Å": 2.05, "off_the_line_by_Å": 1.65, "bonded_to": "12 Ru", "its_shortest_bond_Å": 2.57, "Bader_charge_e": 0.07}], "outcome_in_r²SCAN": "The F is reflected, and keeps 1.27 eV (25.5% of its energy). Nothing else leaves within 106 fs. No bond is left broken or new.", "the_trajectory_in_r²SCAN": {"fs": 106, "steps": 48, "the_projectile's_greatest_depth_Å": -1.37, "its_closest_approaches_Å": {"Ru": 1.39}, "what_came_clear": [{"what": "F", "through": "the top", "clear_after_fs": 41, "kinetic_energy_far_away_eV": 1.27, "degrees_from_the_normal": 15, "turned_by_degrees": 165, "cost_of_the_rest_of_its_way_when_taken_out_eV": 2.18}], "greatest_kinetic_energy_of_one_of_the_slab's_atoms_eV": {"Ru": {"in_the_trajectory": 3.82, "from_a_head-on_collision_of_two_free_atoms": 2.66}}, "where_the_energy_is_at_the_end_eV": {"the_motion_of_all_that_left": 1.27, "the_motion_of_all_that_stayed": 1.67, "potential_energy": 2.07, "taken_up_by_friction": 0.02, "lost_by_the_total's_error": -0.04}, "some_steps": {"columns": ["fs", "the projectile's depth, Å", "its kinetic energy, eV", "its nearest atom, Å", "the slab's kinetic energy, eV", "the potential energy, eV"], "rows": [[1.1, -2.96, 7.01, "Ru 2.96", 0.0, -2.01], [8.3, -2.33, 8.39, "Ru 2.32", 0.01, -3.43], [15.0, -1.7, 8.0, "Ru 1.68", 0.01, -3.11], [20.7, -1.37, 0.03, "Ru 1.39", 1.24, 3.74], [27.4, -1.7, 4.83, "Ru 1.88", 3.86, -3.73], [36.7, -2.32, 3.92, "Ru 2.73", 2.32, -1.21], [82.4, null, null, null, 1.45, 2.32]]}}, "the_hardest_collision": {"about": "The step with the greatest force on the projectile, before anything had left. Its potential energy counts from the slab at rest and the projectile far away, and is a single point in each method on r²SCAN's structures. ", "fs": 20.7, "depth_Å": -1.37, "nearest_atom": "Ru", "distance_Å": 1.39, "r²SCAN_force_eV_per_Å": 45.0, "the_projectile's_kinetic_energy_eV": 0.03, "potential_energy_eV": {"r²SCAN": 3.74, "r²SCAN+rVV10": 3.64, "PBEsol": 3.14, "RPBE": 4.33}, "the_methods'_spread": "1.19 eV, which is 24% of the impact's energy"}, "starting_structure": {"about": "36 atoms at and beneath the first contact, relaxed in r²SCAN. All places are in Cartesian Å, with x and y from the aim, and z from the host's top. The line of flight crosses x = y = 0 at z = 0.00.", "cell": [[9.343, -10.788, 0.0], [14.014, 2.697, 0.0], [0.0, 0.0, 22.4]], "atoms": ["Ru -0.09 -0.03 0.00", "Ru 2.24 1.31 0.00", "Ru 2.24 -1.38 0.00", "Ru -0.09 2.66 0.00", "Ru -0.09 -2.73 0.00", "Ru -2.43 1.31 0.00", "Ru -2.43 -1.38 0.00", "Ru 4.58 -0.03 0.00", "Ru 2.24 4.01 0.00", "Ru 2.24 -4.08 0.00", "Ru -2.43 4.01 0.00", "Ru -2.43 -4.08 0.00", "Ru -4.77 -0.03 0.00", "Ru 4.58 2.66 0.00", "Ru 4.58 -2.73 0.00", "Ru -0.09 5.36 0.00", "Ru -0.09 -5.43 0.00", "Ru 0.68 1.31 -2.05", "Ru 0.68 -1.38 -2.05", "Ru -1.65 -0.03 -2.05", "Ru 3.02 -0.03 -2.05", "Ru -1.65 2.66 -2.05", "Ru -1.65 -2.73 -2.05", "Ru 3.02 2.66 -2.05", "Ru 0.68 4.01 -2.05", "Ru 3.02 -2.73 -2.05", "Ru 0.68 -4.08 -2.05", "Ru -3.99 1.31 -2.05", "Ru -3.99 -1.38 -2.05", "Ru -0.09 -0.03 -4.20", "Ru 2.24 1.31 -4.20", "Ru 2.24 -1.38 -4.20", "Ru -0.09 2.66 -4.20", "Ru -0.09 -2.73 -4.20", "Ru -2.43 1.31 -4.20", "Ru -2.43 -1.38 -4.20"]}, "notes_on_the_results": {"doubts": ["The total energy fell by up to 0.13 eV (3% of the impact's energy). By the end it was only 0.04 eV off."]}, "run_times": ["a relaxation in VASP, with no result: 5,925 s on 32 vCPUs (AMD EPYC).", "r²SCAN relaxation in VASP (140 atoms): 9,055 s on 32 vCPUs (Intel Xeon).", "single points of a free atom or molecule in VASP, in several spin states (r²SCAN) (1 atoms): 80 s on 16 vCPUs (AMD EPYC).", "a leg of a r²SCAN trajectory in VASP, 2 runs (141 atoms): 8,975 to 12,263 s each on 32 vCPUs (AMD EPYC, Intel Xeon).", "single points in VASP (r²SCAN, r²SCAN+rVV10, PBEsol, RPBE), 2 runs (140 to 141 atoms): 2,662 to 3,000 s each on 32 vCPUs (AMD EPYC).", "single points of a free atom or molecule in VASP, in several spin states (r²SCAN, r²SCAN+rVV10, PBEsol, RPBE) (1 atoms): 267 s on 16 vCPUs (AMD EPYC).", "r²SCAN single point in VASP, with Bader's charges by critic2 (140 atoms): 2,023 s on 32 vCPUs (AMD EPYC)."]}